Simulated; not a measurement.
{"material": "P-3m1 La₂O₂S(01-11) on I4mm BaSrTi₂O₆(110) [perovskite (100)]", "family": "junctions of semiconductors and insulators", "design": {"substrate": "BaSrTi2O6", "film": "La2O2S", "fit": 1}, "method": "One abrupt interface between two stoichiometric slabs in vacuum, at 0 K, with the film strained to the substrate. Indices are on the axes of each space group's standard setting. Each crystal was relaxed beforehand in r²SCAN+rVV10 in VASP. The learned potential PET-MAD ranked its faces and endings, and with D3 chose the arrangement, and but for magnetic metals and some other magnets set the film's thinning and inner displacements and each slab's far face, which DFT holds as they are. r²SCAN+rVV10 in our DFT code (PAW, 480 eV, dipole correction) relaxed up to 6 Å on each side of the interface, and the same atoms of each slab alone, for up to three pairs of endings. The values are those of the pair with the highest work of separation less the cost of its two cuts, which is the potential's less what the bare slabs gain in DFT. Band edges are those of the unstrained bulk crystals in HSE06, plus any spin–orbit shift from r²SCAN in VASP, lined up by the atoms' potentials in each slab's middle, and followed to the interface along any field there.", "check_against_measurements": {"summary": "The valence offsets were compared with published measurements on 103 pairs, whatever face was measured, and the conduction offsets on 40, many of them derived from measured gaps. They were 0.91 and 0.93 eV off (root mean square). Half of the valence offsets were within 0.38 eV, but 19 missed by over 1 eV, and the worst by 3.9 eV. Sorted afterwards, those with a face that is said to be made neutral by a partly filled plane, or with a warning of a field, did no better than predicting no change, and those with a gap of over 6 eV were about 1.2 eV off. The work and the dipole are unchecked. About a fifth of the library was added after this comparison: most of its magnets, ordered alloys and semimetals, every crystal of over 24 atoms, and those with Pr, Nd or a noble gas.", "properties": {"valence offset": {"bar": "missed, with a mean error in a change of 0.92 eV, against a bar of 0.35 and 1.76 for predicting no change", "least_change_taken_as_resolved": "0.95 eV"}, "conduction offset": {"bar": "missed, with a mean error in a change of 0.70 eV, against a bar of 0.35 and 1.42 for predicting no change", "least_change_taken_as_resolved": "0.95 eV"}}}, "known_limit": "Our DFT code often warns that a k-mesh, which is shifted off Γ, lacks the crystal's symmetry. For 107 bulk crystals with that warning, the HSE06 gaps were within 0.1 eV of VASP's. Its effect on the slabs is untested.", "warnings": ["BaSrTi₂O₆ is a small ordered cell, which stands for a crystal whose mixed atoms are usually disordered. Its gap and band edges may differ from a random one's by a few tenths of an eV.", "Nothing tests how far the two crystals would react in time, or whether this interface could be grown. Other faces, endings or oxygen contents can give very different values."], "caution": "Some of these results are doubtful; see the notes after them.", "substrate": {"formula": "BaSrTi2O6", "space_group": "I4mm", "lattice_lengths_A": [5.577, 5.577, 7.928], "face": "(110)", "cells_in_the_ending": 1, "outer_planes_before_relaxing": "Ti₂O₄, BaSrO₂ at 2.0 Å", "on_the_relaxed_bare_face": "each element's outermost atom lies at a depth of 0.0 Å for O, 0.1 Å for Ti, 1.8 Å for Sr and 1.9 Å for Ba", "hse06_gap_eV": 3.31, "r2scan_rvv10_gap_without_spin_orbit_coupling_eV": 2.23, "spin_orbit_coupling_included": true, "bare_ionisation_energy_eV": 7.31, "bare_electron_affinity_eV": 4.01}, "film": {"formula": "La2O2S", "space_group": "P-3m1", "lattice_lengths_A": [4.042, 4.042, 6.931], "face": "(01-11)", "cells_in_the_ending": 1, "outer_planes_before_relaxing": "O, LaS at 0.8 Å, La at 1.1 Å, O at 1.8 Å", "on_the_relaxed_bare_face": "each element's outermost atom lies at a depth of 0.0 Å for O, 0.5 Å for La and 0.6 Å for S", "note": "The lattice lengths are the unstrained crystal's, and the bare levels the strained film's.", "hse06_gap_eV": 4.08, "r2scan_rvv10_gap_without_spin_orbit_coupling_eV": 3.34, "spin_orbit_coupling_included": true, "bare_ionisation_energy_eV": 5.63, "bare_electron_affinity_eV": 1.54}, "fit": "3 cells of La₂O₂S(01-11) on 3 of BaSrTi₂O₆(110), with [11-2-3] along [001], in 93.8 Å² and 240 atoms; the film is strained by +4.0% and −4.3% in the plane and +0.1% along its normal", "values": {"valence_offset_eV": 1.25, "conduction_offset_eV": 2.03, "work_of_separation_J_per_m2": 1.32, "shortest_distance_across_A": 1.87, "interface_dipole_eV": -0.43, "alignment": "staggered (type II), with the lower conduction edge in BaSrTi₂O₆ and the higher valence edge in La₂O₂S"}, "standard_errors": {}, "definitions": {"valence_offset_eV": "The film's valence edge less the substrate's.", "conduction_offset_eV": "The film's conduction edge less the substrate's.", "work_of_separation_J_per_m2": "The energy to part the interface into two relaxed slabs, with the film still strained.", "shortest_distance_across_A": "The shortest distance between an atom of the substrate and one of the film.", "interface_dipole_eV": "How far joining raises the film's levels against the substrate's, from where a common vacuum level puts them."}, "search": ["the learned potential PET-MAD, with D3's dispersion, relaxed 32 placings of 2 pairs of endings, and has a work of separation of 1.42 J/m² for this one", "BaSrTi₂O₆ ends, before relaxing and in one cell of its face, in Ti₂O₄, BaSrO₂ at 2.0 Å", "La₂O₂S ends, before relaxing and in one cell of its face, in O, LaS at 0.8 Å, La at 1.1 Å, O at 1.8 Å", "BaSrTi₂O₆'s indices are on its ordered cell's axes, and its (110) is the (100) face of its parent perovskite"], "other_endings": ["in the same DFT with BaSrTi₂O₆ ending in BaSrO₂, Ti₂O₄ at 2.0 Å, which ranks 0.57 J/m² behind: valence offset −0.26 eV, conduction offset +0.51 eV, dipole +1.18 eV and work of separation 0.75 J/m², with a bare ionisation energy of 4.18 eV for BaSrTi₂O₆ and O–Sr nearest across (its joined cell's furthest atom, of O, moved 0.43 Å)"], "bonding": "shortest distance across 1.87 Å (O–Ti, the film's atom first); contacts within 1.17 times their covalent radii and 0.7 Å of both atoms' shortest: O–Ti 2.1 per nm² at 1.87–1.89 Å, S–Ti 3.2 per nm² at 2.54–2.72 Å, La–O 8.5 per nm² at 2.55–2.97 Å, La–Ti 2.1 per nm² at 3.41–3.43 Å", "structure": {"cell_A": [[-5.62, 5.591, 0.0], [-5.534, -11.183, 0.0], [0.0, 0.0, 50.4]], "symbols": "Ba Sr O O O Ti Ti O O O Ba Sr O O O Ti Ti O O O Ba Sr O O O Ti Ti O O O Ba Sr O O O Ti Ti O O O Ba Sr O O O Ti Ti O O O Ba Sr O O O Ti Ti O O O Ba Sr O O O Ti Ti O O O Ba Sr O O O Ti Ti O O O Ba Sr O O O Ti Ti O O O Ba Sr O O O Ti Ti O O O Ba Sr O O O Ti Ti O O O Ba Sr O O O Ti Ti O O O Ba Sr O O O Ti Ti O O O Ba Sr O O O Ti Ti O O O Ba Sr O O O Ti Ti O O O O La S La O O La S La O O La S La O O La S La O O La S La O O La S La O O La S La O O La S La O O La S La O O La S La O O La S La O O La S La O O La S La O O La S La O O La S La O O La S La O O La S La O O La S La O", "substrate_atoms": 150, "positions_from_the_learned_potential_A": [[-2.79, -2.78, 6.97], [-5.59, 0.01, 7.25], [-2.84, -5.56, 6.98], [-5.64, 2.87, 6.98], [-4.23, -1.36, 8.92], [-2.8, 0.01, 8.87], [-5.58, -2.79, 8.87], [-1.45, -1.36, 8.9], [-4.22, -4.14, 8.9], [-7.04, 1.43, 8.89], [-5.61, 0.02, 10.93], [-2.78, -2.78, 10.93], [-5.67, 2.84, 10.91], [-2.81, -5.53, 10.9], [-7.05, 1.45, 12.86], [-5.58, -2.8, 12.86], [-2.79, -0.0, 12.86], [-4.23, -4.13, 12.86], [-1.45, -1.34, 12.86], [-4.24, -1.35, 12.87], [-2.81, -2.77, 14.83], [-5.6, 0.01, 14.83], [-2.82, -5.54, 14.83], [-5.66, 2.85, 14.83], [-4.24, -1.35, 16.8], [-2.79, -0.0, 16.8], [-5.58, -2.8, 16.8], [-1.45, -1.34, 16.8], [-4.23, -4.13, 16.8], [-7.05, 1.45, 16.81], [-5.62, 0.02, 18.78], [-2.79, -2.79, 18.78], [-5.66, 2.84, 18.78], [-2.82, -5.54, 18.78], [-7.05, 1.45, 20.77], [-5.55, -2.78, 20.72], [-2.76, -0.01, 20.73], [-4.23, -4.11, 20.71], [-1.46, -1.37, 20.72], [-4.26, -1.35, 20.77], [-2.78, -2.73, 22.76], [-5.55, -0.02, 22.69], [-2.92, -5.4, 22.75], [-5.61, 2.95, 22.77], [-4.36, -1.4, 24.65], [-2.73, -0.04, 24.71], [-5.63, -2.78, 24.66], [-1.39, -1.35, 24.79], [-4.43, -4.16, 24.9], [-7.07, 1.6, 24.82], [-8.36, -8.37, 6.97], [-5.53, -11.17, 7.25], [-2.87, 0.03, 6.98], [-5.58, -8.32, 6.98], [-4.26, 4.23, 8.92], [-8.36, -5.58, 8.87], [-5.6, 2.8, 8.87], [-7.01, -6.95, 8.9], [-4.24, 1.45, 8.9], [-1.44, 1.43, 8.89], [-5.55, -11.16, 10.93], [-8.35, -8.38, 10.93], [-5.61, -8.34, 10.91], [-2.84, 0.06, 10.9], [-1.46, 1.45, 12.86], [-5.6, 2.79, 12.86], [-8.36, -5.59, 12.86], [-4.26, 1.46, 12.86], [-7.01, -6.93, 12.86], [-4.27, 4.25, 12.87], [-2.83, 2.82, 14.83], [-0.01, 0.01, 14.83], [-2.85, 0.05, 14.83], [-5.6, -8.33, 14.83], [-4.27, 4.25, 16.8], [-8.36, -5.59, 16.8], [-5.6, 2.79, 16.8], [-7.01, -6.93, 16.8], [-4.26, 1.46, 16.8], [-1.46, 1.45, 16.81], [-0.02, 0.02, 18.78], [-2.82, 2.8, 18.78], [-5.6, -8.34, 18.78], [-2.84, 0.06, 18.78], [-1.46, 1.44, 20.73], [-5.56, 2.83, 20.7], [-8.34, -5.57, 20.67], [-4.28, 1.45, 20.77], [-7.03, -6.91, 20.82], [-4.27, 4.22, 20.71], [-2.81, 2.74, 22.69], [-0.08, 0.01, 22.85], [-2.78, -0.02, 22.7], [-5.5, -8.54, 22.76], [-9.72, -6.87, 24.9], [-8.27, -5.66, 24.41], [-5.44, 2.73, 24.63], [-6.95, -6.84, 24.21], [-4.35, 1.33, 24.47], [-1.59, 1.45, 24.79], [-8.39, -2.78, 6.97], [-5.56, -5.58, 7.25], [-8.43, -5.56, 6.98], [-5.61, -2.72, 6.98], [-4.2, -6.95, 8.92], [-2.77, -5.58, 8.87], [-5.55, -8.38, 8.87], [-7.04, -1.36, 8.9], [-9.81, -4.14, 8.9], [-7.01, -4.16, 8.89], [-5.58, -5.57, 10.93], [-8.38, -2.78, 10.93], [-5.64, -2.75, 10.91], [-8.4, -5.53, 10.9], [-7.02, -4.14, 12.86], [-5.55, -8.39, 12.86], [-8.39, -0.0, 12.86], [-9.82, -4.13, 12.86], [-7.04, -1.34, 12.86], [-4.21, -6.94, 12.87], [-8.4, -2.77, 14.83], [-5.57, -5.58, 14.83], [-8.41, -5.54, 14.83], [-5.63, -2.74, 14.83], [-4.21, -6.94, 16.8], [-8.39, -0.0, 16.8], [-5.55, -8.39, 16.8], [-7.04, -1.34, 16.8], [-9.82, -4.13, 16.8], [-7.02, -4.14, 16.81], [-5.59, -5.57, 18.78], [-8.38, -2.79, 18.78], [-5.63, -2.75, 18.78], [-8.41, -5.54, 18.78], [-7.04, -4.16, 20.74], [-5.5, -8.39, 20.7], [-8.36, 0.05, 20.72], [-9.81, -4.09, 20.65], [-7.07, -1.32, 20.78], [-4.25, -6.92, 20.8], [-8.39, -2.71, 22.71], [-5.47, -5.49, 22.69], [-8.7, -5.45, 22.68], [-5.66, -2.84, 22.7], [-4.16, -6.95, 24.69], [-8.3, 0.12, 24.66], [-5.51, -8.22, 24.61], [-7.04, -1.13, 24.48], [-10.05, -4.01, 25.23], [-7.25, -4.17, 24.68], [-4.3, -2.46, 43.43], [-1.94, -2.44, 42.92], [-8.24, 0.26, 42.9], [-5.28, -0.67, 42.48], [-2.94, -0.62, 41.75], [-1.62, -2.87, 40.58], [-2.98, -4.72, 39.85], [-5.63, -0.08, 39.63], [-2.65, -1.05, 39.45], [-4.01, -2.89, 38.76], [-2.71, -5.13, 37.46], [-5.97, 0.47, 36.71], [-3.0, -0.48, 36.54], [-3.75, -3.3, 36.38], [-7.01, 2.31, 35.63], [-5.7, 0.07, 34.33], [-3.34, 0.08, 33.58], [-4.09, -2.74, 33.41], [-6.75, 1.9, 33.25], [-4.38, 1.91, 32.5], [-3.1, -0.3, 31.25], [-4.41, -2.14, 30.45], [-7.11, 2.51, 30.32], [-4.18, 1.56, 30.17], [-5.47, -0.3, 29.4], [-4.1, -2.47, 28.11], [-1.99, -2.43, 27.18], [-4.77, 2.31, 27.28], [-5.27, -0.53, 27.0], [-2.99, -0.25, 26.58], [-8.02, -4.32, 43.43], [-5.66, -4.3, 42.92], [-6.33, -7.2, 42.9], [-8.99, -2.53, 42.48], [-6.66, -2.49, 41.75], [-5.34, -4.74, 40.58], [-6.7, -6.59, 39.85], [-9.35, -1.95, 39.63], [-6.37, -2.91, 39.45], [-7.73, -4.75, 38.76], [-6.43, -7.0, 37.46], [-4.06, -6.98, 36.71], [-6.72, -2.34, 36.54], [-7.47, -5.16, 36.38], [-5.11, -5.15, 35.63], [-3.8, -7.39, 34.33], [-7.06, -1.78, 33.58], [-7.81, -4.6, 33.41], [-4.84, -5.56, 33.25], [-8.1, 0.05, 32.5], [-6.75, -2.16, 31.25], [-8.13, -4.02, 30.42], [-5.14, -4.98, 30.3], [-7.79, -0.32, 30.17], [-9.04, -2.12, 29.44], [-7.65, -4.44, 28.08], [-5.4, -4.48, 27.39], [-8.2, 0.15, 27.23], [-8.82, -2.72, 27.02], [-6.26, -2.57, 26.45], [-0.58, -0.59, 43.43], [-9.38, -6.17, 42.92], [-4.52, 2.12, 42.9], [-1.56, 1.2, 42.48], [-10.38, -4.35, 41.75], [-9.06, -6.6, 40.58], [-4.88, 2.73, 39.85], [-1.91, 1.78, 39.63], [-10.09, -4.78, 39.45], [-5.91, 4.57, 38.76], [-4.61, 2.32, 37.46], [-7.78, -8.85, 36.71], [-10.43, -4.21, 36.54], [-5.65, 4.16, 36.38], [-8.82, -7.01, 35.63], [-1.99, 1.93, 34.33], [-5.16, -9.24, 33.58], [-5.99, 4.72, 33.41], [-8.56, -7.42, 33.25], [-6.2, -7.4, 32.5], [-4.84, -9.6, 31.27], [-0.74, -0.27, 30.49], [-8.93, -6.82, 30.3], [-5.78, -7.84, 30.08], [-1.85, 1.62, 29.59], [-0.71, -0.78, 28.16], [-9.46, -6.18, 27.55], [-6.25, -7.18, 27.05], [-1.4, 1.32, 27.3], [-10.36, -4.19, 28.15]], "relaxed_positions_A": [[-2.79, -2.78, 6.97], [-5.59, 0.01, 7.25], [-2.84, -5.56, 6.98], [-5.64, 2.87, 6.98], [-4.23, -1.36, 8.92], [-2.8, 0.01, 8.87], [-5.58, -2.79, 8.87], [-1.45, -1.36, 8.9], [-4.22, -4.14, 8.9], [-7.04, 1.43, 8.89], [-5.61, 0.02, 10.93], [-2.78, -2.78, 10.93], [-5.67, 2.84, 10.91], [-2.81, -5.53, 10.9], [-7.05, 1.45, 12.86], [-5.58, -2.8, 12.86], [-2.79, -0.0, 12.86], [-4.23, -4.13, 12.86], [-1.45, -1.34, 12.86], [-4.24, -1.35, 12.87], [-2.81, -2.77, 14.83], [-5.6, 0.01, 14.83], [-2.82, -5.54, 14.83], [-5.66, 2.85, 14.83], [-4.24, -1.35, 16.8], [-2.79, -0.0, 16.8], [-5.58, -2.8, 16.8], [-1.45, -1.34, 16.8], [-4.23, -4.13, 16.8], [-7.05, 1.45, 16.81], [-5.62, 0.02, 18.78], [-2.79, -2.79, 18.78], [-5.66, 2.84, 18.78], [-2.82, -5.54, 18.78], [-7.05, 1.45, 20.77], [-5.53, -2.78, 20.75], [-2.74, -0.01, 20.76], [-4.22, -4.11, 20.7], [-1.46, -1.37, 20.71], [-4.26, -1.35, 20.76], [-2.77, -2.74, 22.79], [-5.54, -0.02, 22.71], [-2.91, -5.41, 22.74], [-5.6, 2.95, 22.76], [-4.36, -1.39, 24.65], [-2.73, -0.06, 24.74], [-5.62, -2.78, 24.67], [-1.39, -1.37, 24.79], [-4.4, -4.15, 24.9], [-7.04, 1.57, 24.8], [-8.36, -8.37, 6.97], [-5.53, -11.17, 7.25], [-2.87, 0.03, 6.98], [-5.58, -8.32, 6.98], [-4.26, 4.23, 8.92], [-8.36, -5.58, 8.87], [-5.6, 2.8, 8.87], [-7.01, -6.95, 8.9], [-4.24, 1.45, 8.9], [-1.44, 1.43, 8.89], [-5.55, -11.16, 10.93], [-8.35, -8.38, 10.93], [-5.61, -8.34, 10.91], [-2.84, 0.06, 10.9], [-1.46, 1.45, 12.86], [-5.6, 2.79, 12.86], [-8.36, -5.59, 12.86], [-4.26, 1.46, 12.86], [-7.01, -6.93, 12.86], [-4.27, 4.25, 12.87], [-2.83, 2.82, 14.83], [-0.01, 0.01, 14.83], [-2.85, 0.05, 14.83], [-5.6, -8.33, 14.83], [-4.27, 4.25, 16.8], [-8.36, -5.59, 16.8], [-5.6, 2.79, 16.8], [-7.01, -6.93, 16.8], [-4.26, 1.46, 16.8], [-1.46, 1.45, 16.81], [-0.02, 0.02, 18.78], [-2.82, 2.8, 18.78], [-5.6, -8.34, 18.78], [-2.84, 0.06, 18.78], [-1.46, 1.44, 20.72], [-5.55, 2.83, 20.74], [-8.33, -5.57, 20.7], [-4.28, 1.45, 20.76], [-7.03, -6.91, 20.82], [-4.27, 4.22, 20.7], [-2.8, 2.73, 22.7], [-0.07, 0.0, 22.9], [-2.78, -0.02, 22.69], [-5.5, -8.54, 22.76], [-9.71, -6.88, 24.89], [-8.26, -5.66, 24.42], [-5.42, 2.73, 24.67], [-6.95, -6.84, 24.18], [-4.32, 1.34, 24.47], [-1.57, 1.42, 24.8], [-8.39, -2.78, 6.97], [-5.56, -5.58, 7.25], [-8.43, -5.56, 6.98], [-5.61, -2.72, 6.98], [-4.2, -6.95, 8.92], [-2.77, -5.58, 8.87], [-5.55, -8.38, 8.87], [-7.04, -1.36, 8.9], [-9.81, -4.14, 8.9], [-7.01, -4.16, 8.89], [-5.58, -5.57, 10.93], [-8.38, -2.78, 10.93], [-5.64, -2.75, 10.91], [-8.4, -5.53, 10.9], [-7.02, -4.14, 12.86], [-5.55, -8.39, 12.86], [-8.39, -0.0, 12.86], [-9.82, -4.13, 12.86], [-7.04, -1.34, 12.86], [-4.21, -6.94, 12.87], [-8.4, -2.77, 14.83], [-5.57, -5.58, 14.83], [-8.41, -5.54, 14.83], [-5.63, -2.74, 14.83], [-4.21, -6.94, 16.8], [-8.39, -0.0, 16.8], [-5.55, -8.39, 16.8], [-7.04, -1.34, 16.8], [-9.82, -4.13, 16.8], [-7.02, -4.14, 16.81], [-5.59, -5.57, 18.78], [-8.38, -2.79, 18.78], [-5.63, -2.75, 18.78], [-8.41, -5.54, 18.78], [-7.04, -4.16, 20.74], [-5.49, -8.4, 20.73], [-8.35, 0.05, 20.75], [-9.8, -4.09, 20.64], [-7.07, -1.32, 20.77], [-4.25, -6.93, 20.79], [-8.39, -2.72, 22.72], [-5.46, -5.48, 22.72], [-8.7, -5.45, 22.67], [-5.65, -2.83, 22.68], [-4.17, -6.95, 24.69], [-8.28, 0.11, 24.69], [-5.5, -8.23, 24.63], [-7.05, -1.15, 24.48], [-10.01, -4.01, 25.2], [-7.21, -4.18, 24.63], [-4.31, -2.42, 43.5], [-1.95, -2.41, 42.99], [-8.25, 0.29, 42.97], [-5.29, -0.64, 42.55], [-2.95, -0.59, 41.82], [-1.63, -2.84, 40.65], [-2.99, -4.69, 39.92], [-5.64, -0.05, 39.7], [-2.66, -1.02, 39.52], [-4.02, -2.86, 38.83], [-2.72, -5.1, 37.53], [-5.97, 0.5, 36.78], [-3.01, -0.45, 36.61], [-3.76, -3.27, 36.45], [-7.02, 2.34, 35.7], [-5.71, 0.1, 34.4], [-3.35, 0.11, 33.65], [-4.1, -2.7, 33.49], [-6.76, 1.93, 33.32], [-4.39, 1.95, 32.57], [-3.11, -0.29, 31.29], [-4.42, -2.14, 30.52], [-7.12, 2.52, 30.34], [-4.19, 1.57, 30.24], [-5.48, -0.29, 29.43], [-4.12, -2.49, 28.14], [-1.98, -2.44, 27.25], [-4.76, 2.29, 27.27], [-5.27, -0.56, 27.07], [-2.99, -0.26, 26.58], [-8.03, -4.29, 43.5], [-5.67, -4.27, 42.99], [-6.34, -7.17, 42.97], [-9.0, -2.5, 42.55], [-6.67, -2.45, 41.82], [-5.35, -4.71, 40.65], [-6.71, -6.55, 39.92], [-9.36, -1.92, 39.7], [-6.38, -2.88, 39.52], [-7.74, -4.72, 38.83], [-6.44, -6.96, 37.53], [-4.07, -6.95, 36.78], [-6.72, -2.31, 36.61], [-7.48, -5.13, 36.45], [-5.11, -5.11, 35.7], [-3.81, -7.36, 34.4], [-7.07, -1.75, 33.65], [-7.82, -4.57, 33.49], [-4.85, -5.52, 33.32], [-8.11, 0.08, 32.57], [-6.76, -2.16, 31.29], [-8.13, -4.01, 30.49], [-5.15, -4.98, 30.34], [-7.8, -0.31, 30.23], [-9.06, -2.12, 29.46], [-7.66, -4.46, 28.1], [-5.4, -4.48, 27.44], [-8.2, 0.15, 27.23], [-8.84, -2.71, 27.07], [-6.28, -2.58, 26.44], [-0.59, -0.56, 43.5], [-9.39, -6.14, 42.99], [-4.53, 2.15, 42.97], [-1.57, 1.23, 42.55], [-10.39, -4.32, 41.82], [-9.07, -6.57, 40.65], [-4.89, 2.77, 39.92], [-1.92, 1.81, 39.7], [-10.1, -4.74, 39.52], [-5.92, 4.6, 38.83], [-4.62, 2.36, 37.53], [-7.79, -8.81, 36.78], [-10.44, -4.17, 36.61], [-5.66, 4.19, 36.45], [-8.83, -6.98, 35.7], [-2.0, 1.96, 34.4], [-5.17, -9.21, 33.65], [-6.0, 4.75, 33.49], [-8.57, -7.39, 33.32], [-6.21, -7.37, 32.57], [-4.85, -9.59, 31.32], [-0.75, -0.26, 30.56], [-8.93, -6.81, 30.34], [-5.8, -7.84, 30.15], [-1.86, 1.63, 29.63], [-0.7, -0.78, 28.18], [-9.47, -6.17, 27.59], [-6.27, -7.18, 27.01], [-1.43, 1.32, 27.35], [-10.38, -4.17, 28.16]], "largest_force_eV_per_A": 0.052}, "notes_on_the_results": {"warnings": ["The joined cell has rearranged, moving an atom of O in La₂O₂S by 1.9 Å, and another search could end elsewhere.", "The crystals have begun to react or mix, and the values include that. These atoms have lost at least half of their shortest bonds to their own crystal, and are bonded to the other: 1 O of BaSrTi₂O₆ (from Ti to La)."]}, "run_times": ["structure search with the learned potential PET-MAD and D3 (240 atoms): 943 s on 16 vCPUs (AMD EPYC).", "r²SCAN+rVV10 potentials and edges of a bulk crystal in our DFT code, 2 runs (5 to 10 atoms): 5 to 10 s each on 16 vCPUs (AMD EPYC).", "HSE06 band edges of a bulk crystal in our DFT code, 2 runs (5 to 10 atoms): 8 to 11 s each on 16 vCPUs (AMD EPYC).", "r²SCAN+rVV10 relaxation of a slab in our DFT code, 5 runs (90 to 240 atoms): 92 to 1,435 s each on 16 vCPUs (AMD EPYC, Intel Xeon).", "r²SCAN+rVV10 single point of a slab in our DFT code, 5 runs (90 to 240 atoms): 72 to 599 s each on 16 vCPUs (AMD EPYC, Intel Xeon)."]}